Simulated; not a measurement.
{"material": "P2₁/c As₂Se₃(010) on Fd-3m La₂Zr₂O₇(110)", "family": "junctions of semiconductors and insulators", "design": {"substrate": "La2Zr2O7", "film": "As2Se3", "fit": 1}, "method": "One abrupt interface between two stoichiometric slabs in vacuum, at 0 K, with the film strained to the substrate. Indices are on the axes of each space group's standard setting. Each crystal was relaxed beforehand in r²SCAN+rVV10 in VASP. The learned potential PET-MAD ranked its faces and endings, and with D3 chose the arrangement, and but for magnetic metals and some other magnets set the film's thinning and inner displacements and each slab's far face, which DFT holds as they are. r²SCAN+rVV10 in our DFT code (PAW, 480 eV, dipole correction) relaxed up to 6 Å on each side of the interface, and the same atoms of each slab alone, for up to three pairs of endings. The values are those of the pair with the highest work of separation less the cost of its two cuts, which is the potential's less what the bare slabs gain in DFT. Band edges are those of the unstrained bulk crystals in HSE06, plus any spin–orbit shift from r²SCAN in VASP, lined up by the atoms' potentials in each slab's middle, and followed to the interface along any field there.", "check_against_measurements": {"summary": "The valence offsets were compared with published measurements on 103 pairs, whatever face was measured, and the conduction offsets on 40, many of them derived from measured gaps. They were 0.91 and 0.93 eV off (root mean square). Half of the valence offsets were within 0.38 eV, but 19 missed by over 1 eV, and the worst by 3.9 eV. Sorted afterwards, those with a face that is said to be made neutral by a partly filled plane, or with a warning of a field, did no better than predicting no change, and those with a gap of over 6 eV were about 1.2 eV off. The work and the dipole are unchecked. About a fifth of the library was added after this comparison: most of its magnets, ordered alloys and semimetals, every crystal of over 24 atoms, and those with Pr, Nd or a noble gas.", "properties": {"valence offset": {"bar": "missed, with a mean error in a change of 0.92 eV, against a bar of 0.35 and 1.76 for predicting no change", "least_change_taken_as_resolved": "0.95 eV"}, "conduction offset": {"bar": "missed, with a mean error in a change of 0.70 eV, against a bar of 0.35 and 1.42 for predicting no change", "least_change_taken_as_resolved": "0.95 eV"}}}, "known_limit": "Our DFT code often warns that a k-mesh, which is shifted off Γ, lacks the crystal's symmetry. For 107 bulk crystals with that warning, the HSE06 gaps were within 0.1 eV of VASP's. Its effect on the slabs is untested.", "warnings": ["Nothing tests how far the two crystals would react in time, or whether this interface could be grown. Other faces, endings or oxygen contents can give very different values."], "caution": "Some of these results are doubtful; see the notes after them.", "substrate": {"formula": "La2Zr2O7", "space_group": "Fd-3m", "lattice_lengths_A": [10.784, 10.784, 10.784], "face": "(110)", "cells_in_the_ending": 1, "outer_planes_before_relaxing": "O₂, LaZr at 0.3 Å, O₂ at 0.7 Å, La₂Zr₂O₆ at 2.2 Å (the cut goes through a plane of O₄, and leaves it partly filled, with O₂)", "on_the_relaxed_bare_face": "each element's outermost atom lies at a depth of 0.0 Å for O, 0.2 Å for La and 0.3 Å for Zr", "hse06_gap_eV": 5.55, "r2scan_rvv10_gap_without_spin_orbit_coupling_eV": 4.49, "spin_orbit_coupling_included": true, "bare_ionisation_energy_eV": 6.65, "bare_electron_affinity_eV": 1.1}, "film": {"formula": "As2Se3", "space_group": "P2_1/c", "lattice_lengths_A": [4.306, 9.982, 12.828], "face": "(010)", "cells_in_the_ending": 1, "outer_planes_before_relaxing": "Se₂, As₂Se at 1.0 Å, As₂Se at 2.2 Å, Se₂ at 3.0 Å", "on_the_relaxed_bare_face": "each element's outermost atom lies at a depth of 0.0 Å for Se and 0.8 Å for As", "note": "The lattice lengths are the unstrained crystal's, and the bare levels the strained film's.", "hse06_gap_eV": 1.96, "r2scan_rvv10_gap_without_spin_orbit_coupling_eV": 1.47, "spin_orbit_coupling_included": true, "bare_ionisation_energy_eV": 5.72, "bare_electron_affinity_eV": 3.76}, "fit": "3 cells of As₂Se₃(010) on 2 of La₂Zr₂O₇(110), with [001] along [1-1-2], in 164.5 Å² and 370 atoms; the film is strained by +3.0% and +2.0% in the plane and −1.2% along its normal", "values": {"valence_offset_eV": 1.28, "conduction_offset_eV": -2.3, "work_of_separation_J_per_m2": 0.32, "shortest_distance_across_A": 2.62, "interface_dipole_eV": 0.36, "alignment": "straddling (type I), with the lower conduction edge in As₂Se₃ and the higher valence edge in As₂Se₃"}, "standard_errors": {}, "definitions": {"valence_offset_eV": "The film's valence edge less the substrate's.", "conduction_offset_eV": "The film's conduction edge less the substrate's.", "work_of_separation_J_per_m2": "The energy to part the interface into two relaxed slabs, with the film still strained.", "shortest_distance_across_A": "The shortest distance between an atom of the substrate and one of the film.", "interface_dipole_eV": "How far joining raises the film's levels against the substrate's, from where a common vacuum level puts them."}, "search": ["the learned potential PET-MAD, with D3's dispersion, relaxed 32 placings, and has a work of separation of 0.36 J/m² for this one", "La₂Zr₂O₇ ends, before relaxing and in one cell of its face, in O₂, LaZr at 0.3 Å, O₂ at 0.7 Å, La₂Zr₂O₆ at 2.2 Å (the cut goes through a plane of O₄, and leaves it partly filled, with O₂)", "As₂Se₃ ends, before relaxing and in one cell of its face, in Se₂, As₂Se at 1.0 Å, As₂Se at 2.2 Å, Se₂ at 3.0 Å"], "other_endings": [], "bonding": "shortest distance across 2.62 Å (Se–O, the film's atom first); contacts within 1.17 times their covalent radii and 0.7 Å of both atoms' shortest: Se–Zr 1.2 per nm² at 2.91–2.99 Å, Se–La 0.6 per nm² at 3.45 Å, As–La 1.2 per nm² at 3.45–3.76 Å", "structure": {"cell_A": [[7.625, 10.784, 0.0], [-7.625, 10.784, 0.0], [0.0, 0.0, 57.6]], "symbols": "O O La Zr O O La La Zr Zr O O O O O O O O O O La La Zr Zr O O O O La La Zr Zr O O O O O O O O O O La La Zr Zr O O O O La La Zr Zr O O O O O O O O O O La La Zr Zr O O O O La La Zr Zr O O O O O O O O O O La La Zr Zr O O O O La La Zr Zr O O O O O O O O La Zr O O O O La Zr O O La La Zr Zr O O O O O O O O O O La La Zr Zr O O O O La La Zr Zr O O O O O O O O O O La La Zr Zr O O O O La La Zr Zr O O O O O O O O O O La La Zr Zr O O O O La La Zr Zr O O O O O O O O O O La La Zr Zr O O O O La La Zr Zr O O O O O O O O La Zr O O Se Se As As Se Se As As Se Se Se Se As As Se Se As As Se Se Se Se As As Se Se As As Se Se Se Se As As Se Se As As Se Se Se Se As As Se Se As As Se Se Se Se As As Se Se As As Se Se Se Se As As Se Se As As Se Se Se Se As As Se Se As As Se Se Se Se As As Se Se As As Se Se Se Se As As Se Se As As Se Se Se Se As As Se Se As As Se Se Se Se As As Se Se As As Se Se Se Se As As Se Se As As Se Se Se Se As As Se Se As As Se Se Se Se As As Se Se As As Se Se", "substrate_atoms": 220, "positions_from_the_learned_potential_A": [[-1.7, 18.92, 6.66], [1.7, 8.14, 6.66], [3.81, 9.62, 6.89], [-0.0, 9.26, 6.98], [-6.13, 10.79, 7.21], [-1.49, 10.79, 7.21], [1.93, 6.74, 8.66], [-1.93, 17.53, 8.66], [-5.82, 11.99, 8.83], [-1.81, 11.98, 8.83], [3.81, 8.34, 8.7], [0.0, 5.55, 8.81], [0.0, 2.13, 8.75], [-3.81, 11.46, 8.53], [0.0, 8.57, 8.82], [-3.81, 16.01, 8.74], [-6.03, 10.75, 10.35], [-5.37, 13.49, 10.2], [-2.26, 13.5, 10.2], [-1.6, 10.75, 10.35], [-0.0, 4.05, 10.5], [3.81, 9.31, 10.74], [-0.0, 9.36, 10.73], [-3.81, 14.9, 10.51], [-1.6, 18.89, 10.99], [-2.24, 16.17, 11.02], [2.24, 5.39, 11.01], [1.6, 8.11, 10.99], [-1.91, 12.13, 12.55], [-5.72, 12.13, 12.55], [-1.91, 17.52, 12.55], [1.91, 6.74, 12.55], [0.0, 2.7, 12.55], [-3.81, 10.78, 12.55], [3.81, 7.63, 12.55], [0.0, 5.85, 12.55], [-3.81, 13.94, 12.55], [0.0, 10.32, 12.55], [-2.23, 16.18, 14.13], [-1.58, 18.87, 14.13], [1.58, 8.09, 14.13], [2.23, 5.39, 14.13], [3.81, 9.44, 14.46], [0.0, 4.04, 14.46], [-3.81, 14.83, 14.46], [0.0, 9.44, 14.46], [-5.39, 13.48, 14.78], [-6.05, 10.78, 14.78], [-1.58, 10.78, 14.78], [-2.23, 13.48, 14.78], [1.91, 6.74, 16.36], [-1.91, 17.52, 16.36], [-5.72, 12.13, 16.36], [-1.91, 12.13, 16.36], [3.81, 8.09, 16.36], [0.0, 5.39, 16.36], [0.0, 2.23, 16.36], [-3.81, 11.25, 16.36], [0.0, 8.55, 16.36], [-3.81, 15.71, 16.36], [-6.05, 10.78, 17.94], [-5.39, 13.48, 17.94], [-2.23, 13.48, 17.94], [-1.58, 10.78, 17.94], [0.0, 4.04, 18.27], [3.81, 9.44, 18.27], [-0.0, 9.44, 18.27], [-3.81, 14.83, 18.27], [-1.58, 18.87, 18.59], [-2.23, 16.18, 18.59], [2.23, 5.39, 18.59], [1.58, 8.09, 18.59], [-1.91, 12.13, 20.17], [-5.72, 12.13, 20.17], [-1.91, 17.52, 20.17], [1.91, 6.74, 20.17], [0.0, 2.7, 20.17], [-3.81, 10.78, 20.17], [3.81, 7.63, 20.17], [0.0, 5.85, 20.17], [-3.81, 13.94, 20.17], [0.0, 10.32, 20.17], [-2.26, 16.18, 21.7], [-1.59, 18.91, 21.69], [1.59, 8.13, 21.7], [2.25, 5.4, 21.71], [3.82, 9.31, 21.99], [0.01, 4.03, 22.25], [-3.82, 14.88, 22.21], [-0.01, 9.37, 22.02], [-5.39, 13.48, 22.48], [-5.97, 10.74, 22.37], [-1.64, 10.76, 22.37], [-2.22, 13.51, 22.45], [1.94, 6.71, 24.05], [-1.94, 17.5, 24.09], [-5.79, 11.96, 23.93], [-1.81, 12.04, 23.88], [3.82, 8.29, 23.98], [-0.01, 5.52, 23.93], [0.03, 2.12, 24.01], [-3.78, 11.71, 24.38], [0.03, 8.54, 23.89], [-3.81, 15.96, 23.98], [-6.1, 10.6, 25.38], [-1.46, 10.73, 25.4], [3.86, 9.61, 25.86], [-0.03, 19.96, 25.8], [-1.79, 18.89, 26.03], [1.76, 8.13, 25.97], [-1.7, 8.13, 6.66], [1.7, 18.92, 6.66], [-3.82, 9.62, 6.89], [-0.0, 20.04, 6.98], [1.49, 10.79, 7.21], [6.13, 10.79, 7.21], [1.93, 17.53, 8.66], [-1.93, 6.74, 8.66], [1.81, 11.99, 8.83], [5.82, 11.98, 8.83], [-3.82, 8.34, 8.7], [0.0, 16.33, 8.81], [0.0, 12.92, 8.75], [3.81, 11.46, 8.53], [0.0, 19.35, 8.82], [3.81, 16.01, 8.74], [1.6, 10.75, 10.35], [2.25, 13.49, 10.2], [5.37, 13.5, 10.2], [6.03, 10.75, 10.35], [-0.0, 14.84, 10.5], [-3.81, 9.31, 10.74], [-0.0, 20.14, 10.73], [3.81, 14.9, 10.51], [-1.6, 8.11, 10.99], [-2.24, 5.39, 11.02], [2.24, 16.17, 11.01], [1.6, 18.89, 10.99], [5.72, 12.13, 12.55], [1.91, 12.13, 12.55], [-1.91, 6.74, 12.55], [1.91, 17.52, 12.55], [0.0, 13.48, 12.55], [3.81, 10.78, 12.55], [-3.81, 7.63, 12.55], [-0.0, 16.64, 12.55], [3.81, 13.94, 12.55], [-0.0, 21.11, 12.55], [-2.23, 5.39, 14.13], [-1.58, 8.09, 14.13], [1.58, 18.87, 14.13], [2.23, 16.18, 14.13], [-3.81, 9.44, 14.46], [-0.0, 14.83, 14.46], [3.81, 14.83, 14.46], [0.0, 20.22, 14.46], [2.23, 13.48, 14.78], [1.58, 10.78, 14.78], [6.05, 10.78, 14.78], [5.39, 13.48, 14.78], [1.91, 17.52, 16.36], [-1.91, 6.74, 16.36], [1.91, 12.13, 16.36], [5.72, 12.13, 16.36], [-3.81, 8.09, 16.36], [-0.0, 16.18, 16.36], [0.0, 13.02, 16.36], [3.81, 11.25, 16.36], [-0.0, 19.33, 16.36], [3.81, 15.71, 16.36], [1.58, 10.78, 17.94], [2.23, 13.48, 17.94], [5.39, 13.48, 17.94], [6.05, 10.78, 17.94], [-0.0, 14.83, 18.27], [-3.81, 9.44, 18.27], [-0.0, 20.22, 18.27], [3.81, 14.83, 18.27], [-1.58, 8.09, 18.59], [-2.23, 5.39, 18.59], [2.23, 16.18, 18.59], [1.58, 18.87, 18.59], [5.72, 12.13, 20.17], [1.91, 12.13, 20.17], [-1.91, 6.74, 20.17], [1.91, 17.52, 20.17], [0.0, 13.48, 20.17], [3.81, 10.78, 20.17], [-3.81, 7.63, 20.17], [-0.0, 16.64, 20.17], [3.81, 13.94, 20.17], [-0.0, 21.11, 20.17], [-2.25, 5.39, 21.69], [-1.6, 8.11, 21.73], [1.59, 18.89, 21.73], [2.25, 16.17, 21.69], [-3.83, 9.29, 21.99], [0.01, 14.85, 22.22], [3.82, 14.9, 22.22], [0.0, 20.15, 22.03], [2.25, 13.5, 22.51], [1.6, 10.76, 22.37], [6.03, 10.77, 22.38], [5.4, 13.51, 22.53], [1.92, 17.53, 24.07], [-1.93, 6.77, 24.04], [1.81, 11.99, 23.9], [5.82, 11.99, 23.92], [-3.83, 8.38, 24.06], [-0.0, 16.31, 23.92], [0.0, 12.96, 23.99], [3.81, 11.5, 24.19], [-0.06, 19.34, 23.9], [3.82, 16.01, 23.97], [1.49, 10.78, 25.48], [6.1, 10.75, 25.49], [-3.61, 9.68, 25.93], [0.05, 9.24, 25.76], [-1.69, 8.12, 25.98], [1.47, 18.65, 26.06], [6.12, 11.8, 50.94], [1.53, 8.58, 50.81], [-1.05, 3.26, 50.1], [-0.74, 8.89, 49.99], [4.95, 8.54, 49.91], [-1.38, 6.74, 49.0], [5.6, 10.69, 48.88], [2.79, 8.67, 48.78], [0.24, 21.13, 48.06], [2.31, 6.42, 47.92], [2.86, 11.84, 46.03], [-2.69, 7.9, 45.76], [2.36, 9.6, 45.16], [-0.43, 7.57, 44.96], [6.57, 11.53, 44.95], [0.21, 9.74, 43.96], [5.93, 9.37, 43.94], [-1.45, 4.2, 43.74], [3.67, 9.71, 43.15], [-0.97, 6.44, 42.88], [6.09, 11.74, 41.11], [1.46, 8.47, 40.84], [-1.05, 3.19, 40.23], [-0.79, 8.81, 40.03], [4.92, 8.45, 40.02], [-1.44, 6.65, 39.03], [5.56, 10.61, 39.02], [2.76, 8.59, 38.82], [0.19, 21.05, 38.21], [2.28, 6.35, 37.95], [2.86, 11.84, 36.16], [-2.69, 7.9, 35.9], [2.36, 9.6, 35.3], [-0.43, 7.57, 35.09], [6.57, 11.53, 35.08], [0.21, 9.74, 34.1], [5.93, 9.37, 34.07], [-1.45, 4.2, 33.88], [3.67, 9.71, 33.28], [-0.97, 6.44, 33.01], [5.88, 11.94, 31.12], [1.51, 8.68, 31.05], [-1.14, 3.39, 30.26], [-0.83, 8.88, 30.5], [4.87, 8.59, 29.88], [-1.44, 6.84, 29.33], [5.4, 10.83, 29.04], [2.59, 8.66, 28.92], [-7.55, 10.81, 28.27], [2.02, 6.44, 28.18], [3.58, 15.39, 50.94], [-1.01, 12.17, 50.81], [-3.59, 6.85, 50.1], [-3.28, 12.49, 49.99], [2.41, 12.14, 49.91], [-3.92, 10.33, 49.0], [3.06, 14.28, 48.88], [0.25, 12.27, 48.78], [5.33, 13.94, 48.06], [-0.23, 10.02, 47.92], [0.32, 15.43, 46.03], [-5.23, 11.5, 45.76], [-0.18, 13.2, 45.16], [-2.98, 11.16, 44.96], [4.02, 15.12, 44.95], [-2.33, 13.33, 43.96], [3.38, 12.97, 43.94], [-3.99, 7.8, 43.74], [1.12, 13.3, 43.15], [-3.51, 10.04, 42.88], [3.55, 15.34, 41.11], [-1.08, 12.07, 40.84], [-3.6, 6.78, 40.23], [-3.34, 12.4, 40.03], [2.37, 12.04, 40.02], [-3.98, 10.24, 39.03], [3.02, 14.21, 39.02], [0.22, 12.18, 38.82], [5.27, 13.86, 38.21], [-0.26, 9.94, 37.95], [0.32, 15.43, 36.16], [-5.23, 11.5, 35.9], [-0.18, 13.2, 35.3], [-2.98, 11.16, 35.09], [4.02, 15.12, 35.08], [-2.33, 13.33, 34.1], [3.38, 12.97, 34.07], [-3.99, 7.8, 33.88], [1.12, 13.3, 33.28], [-3.51, 10.04, 33.01], [3.44, 15.43, 31.11], [-1.16, 12.5, 30.97], [-3.65, 6.92, 30.39], [-3.43, 12.75, 30.09], [2.3, 12.26, 29.94], [-4.05, 10.46, 29.25], [2.98, 14.42, 28.97], [0.07, 12.43, 28.91], [-2.35, 3.33, 28.19], [-0.64, 10.15, 28.42], [1.04, 18.99, 50.94], [-3.55, 15.77, 50.81], [-6.13, 10.45, 50.1], [1.8, 5.3, 49.99], [-0.13, 15.73, 49.91], [1.16, 3.14, 49.0], [0.51, 17.87, 48.88], [-2.29, 15.86, 48.78], [2.79, 17.54, 48.06], [-2.78, 13.61, 47.92], [5.4, 8.24, 46.03], [-0.15, 4.31, 45.76], [-2.72, 16.79, 45.16], [2.11, 3.97, 44.96], [1.48, 18.72, 44.95], [2.75, 6.14, 43.96], [0.84, 16.56, 43.94], [-6.54, 11.39, 43.74], [-1.42, 16.9, 43.15], [1.57, 2.85, 42.88], [1.01, 18.93, 41.11], [-3.62, 15.66, 40.84], [-6.14, 10.38, 40.23], [1.75, 5.21, 40.03], [-0.17, 15.64, 40.02], [1.1, 3.05, 39.03], [0.48, 17.8, 39.02], [-2.32, 15.77, 38.82], [2.73, 17.46, 38.21], [-2.8, 13.54, 37.95], [5.4, 8.24, 36.16], [-0.15, 4.31, 35.9], [-2.72, 16.79, 35.3], [2.11, 3.97, 35.09], [1.48, 18.72, 35.08], [2.75, 6.14, 34.1], [0.84, 16.56, 34.07], [-6.54, 11.39, 33.88], [-1.42, 16.9, 33.28], [1.57, 2.85, 33.01], [0.85, 19.08, 30.98], [-3.5, 15.85, 30.82], [-6.26, 10.57, 30.33], [1.76, 5.32, 30.29], [-0.19, 15.91, 29.66], [1.04, 3.25, 29.16], [0.57, 18.08, 28.79], [-2.45, 15.99, 28.66], [-4.72, 6.93, 28.23], [-2.92, 13.68, 27.94]], "relaxed_positions_A": [[-1.7, 18.92, 6.66], [1.7, 8.14, 6.66], [3.81, 9.62, 6.89], [-0.0, 9.26, 6.98], [-6.13, 10.79, 7.21], [-1.49, 10.79, 7.21], [1.93, 6.74, 8.66], [-1.93, 17.53, 8.66], [-5.82, 11.99, 8.83], [-1.81, 11.98, 8.83], [3.81, 8.34, 8.7], [0.0, 5.55, 8.81], [0.0, 2.13, 8.75], [-3.81, 11.46, 8.53], [0.0, 8.57, 8.82], [-3.81, 16.01, 8.74], [-6.03, 10.75, 10.35], [-5.37, 13.49, 10.2], [-2.26, 13.5, 10.2], [-1.6, 10.75, 10.35], [-0.0, 4.05, 10.5], [3.81, 9.31, 10.74], [-0.0, 9.36, 10.73], [-3.81, 14.9, 10.51], [-1.6, 18.89, 10.99], [-2.24, 16.17, 11.02], [2.24, 5.39, 11.01], [1.6, 8.11, 10.99], [-1.91, 12.13, 12.55], [-5.72, 12.13, 12.55], [-1.91, 17.52, 12.55], [1.91, 6.74, 12.55], [0.0, 2.7, 12.55], [-3.81, 10.78, 12.55], [3.81, 7.63, 12.55], [0.0, 5.85, 12.55], [-3.81, 13.94, 12.55], [0.0, 10.32, 12.55], [-2.23, 16.18, 14.13], [-1.58, 18.87, 14.13], [1.58, 8.09, 14.13], [2.23, 5.39, 14.13], [3.81, 9.44, 14.46], [0.0, 4.04, 14.46], [-3.81, 14.83, 14.46], [0.0, 9.44, 14.46], [-5.39, 13.48, 14.78], [-6.05, 10.78, 14.78], [-1.58, 10.78, 14.78], [-2.23, 13.48, 14.78], [1.91, 6.74, 16.36], [-1.91, 17.52, 16.36], [-5.72, 12.13, 16.36], [-1.91, 12.13, 16.36], [3.81, 8.09, 16.36], [0.0, 5.39, 16.36], [0.0, 2.23, 16.36], [-3.81, 11.25, 16.36], [0.0, 8.55, 16.36], [-3.81, 15.71, 16.36], [-6.05, 10.78, 17.94], [-5.39, 13.48, 17.94], [-2.23, 13.48, 17.94], [-1.58, 10.78, 17.94], [0.0, 4.04, 18.27], [3.81, 9.44, 18.27], [0.0, 9.44, 18.27], [-3.81, 14.83, 18.27], [-1.58, 18.87, 18.59], [-2.23, 16.18, 18.59], [2.23, 5.39, 18.59], [1.58, 8.09, 18.59], [-1.91, 12.13, 20.17], [-5.72, 12.13, 20.17], [-1.91, 17.52, 20.17], [1.91, 6.74, 20.17], [0.0, 2.7, 20.17], [-3.81, 10.78, 20.17], [3.81, 7.63, 20.17], [0.0, 5.85, 20.17], [-3.81, 13.94, 20.17], [0.0, 10.32, 20.17], [-2.26, 16.18, 21.72], [-1.59, 18.9, 21.72], [1.59, 8.11, 21.72], [2.24, 5.39, 21.73], [3.82, 9.32, 21.99], [0.01, 4.04, 22.23], [-3.82, 14.87, 22.2], [-0.01, 9.37, 22.01], [-5.39, 13.47, 22.5], [-5.97, 10.73, 22.39], [-1.63, 10.75, 22.4], [-2.22, 13.5, 22.46], [1.94, 6.7, 24.01], [-1.95, 17.49, 24.02], [-5.79, 11.96, 23.94], [-1.8, 12.06, 23.88], [3.8, 8.28, 23.99], [-0.01, 5.52, 23.95], [0.03, 2.11, 24.04], [-3.78, 11.7, 24.38], [0.04, 8.53, 23.89], [-3.82, 15.94, 23.99], [-6.08, 10.58, 25.4], [-1.45, 10.77, 25.44], [3.85, 9.61, 25.83], [-0.07, 19.97, 25.77], [-1.82, 18.91, 26.04], [1.76, 8.12, 26.04], [-1.7, 8.13, 6.66], [1.7, 18.92, 6.66], [-3.82, 9.62, 6.89], [-0.0, 20.04, 6.98], [1.49, 10.79, 7.21], [6.13, 10.79, 7.21], [1.93, 17.53, 8.66], [-1.93, 6.74, 8.66], [1.81, 11.99, 8.83], [5.82, 11.98, 8.83], [-3.82, 8.34, 8.7], [0.0, 16.33, 8.81], [0.0, 12.92, 8.75], [3.81, 11.46, 8.53], [0.0, 19.35, 8.82], [3.81, 16.01, 8.74], [1.6, 10.75, 10.35], [2.25, 13.49, 10.2], [5.37, 13.5, 10.2], [6.03, 10.75, 10.35], [-0.0, 14.84, 10.5], [-3.81, 9.31, 10.74], [-0.0, 20.14, 10.73], [3.81, 14.9, 10.51], [-1.6, 8.11, 10.99], [-2.24, 5.39, 11.02], [2.24, 16.17, 11.01], [1.6, 18.89, 10.99], [5.72, 12.13, 12.55], [1.91, 12.13, 12.55], [-1.91, 6.74, 12.55], [1.91, 17.52, 12.55], [0.0, 13.48, 12.55], [3.81, 10.78, 12.55], [-3.81, 7.63, 12.55], [0.0, 16.64, 12.55], [3.81, 13.94, 12.55], [0.0, 21.11, 12.55], [-2.23, 5.39, 14.13], [-1.58, 8.09, 14.13], [1.58, 18.87, 14.13], [2.23, 16.18, 14.13], [-3.81, 9.44, 14.46], [0.0, 14.83, 14.46], [3.81, 14.83, 14.46], [0.0, 20.22, 14.46], [2.23, 13.48, 14.78], [1.58, 10.78, 14.78], [6.05, 10.78, 14.78], [5.39, 13.48, 14.78], [1.91, 17.52, 16.36], [-1.91, 6.74, 16.36], [1.91, 12.13, 16.36], [5.72, 12.13, 16.36], [-3.81, 8.09, 16.36], [0.0, 16.18, 16.36], [0.0, 13.02, 16.36], [3.81, 11.25, 16.36], [0.0, 19.33, 16.36], [3.81, 15.71, 16.36], [1.58, 10.78, 17.94], [2.23, 13.48, 17.94], [5.39, 13.48, 17.94], [6.05, 10.78, 17.94], [0.0, 14.83, 18.27], [-3.81, 9.44, 18.27], [0.0, 20.22, 18.27], [3.81, 14.83, 18.27], [-1.58, 8.09, 18.59], [-2.23, 5.39, 18.59], [2.23, 16.18, 18.59], [1.58, 18.87, 18.59], [5.72, 12.13, 20.17], [1.91, 12.13, 20.17], [-1.91, 6.74, 20.17], [1.91, 17.52, 20.17], [0.0, 13.48, 20.17], [3.81, 10.78, 20.17], [-3.81, 7.63, 20.17], [0.0, 16.64, 20.17], [3.81, 13.94, 20.17], [0.0, 21.11, 20.17], [-2.25, 5.39, 21.72], [-1.6, 8.1, 21.75], [1.59, 18.88, 21.74], [2.24, 16.17, 21.72], [-3.83, 9.29, 21.99], [0.01, 14.85, 22.19], [3.82, 14.9, 22.22], [0.01, 20.15, 22.01], [2.25, 13.49, 22.5], [1.6, 10.75, 22.39], [6.04, 10.76, 22.4], [5.4, 13.51, 22.54], [1.9, 17.5, 24.07], [-1.94, 6.73, 24.05], [1.82, 12.01, 23.9], [5.83, 12.01, 23.92], [-3.84, 8.34, 24.08], [-0.01, 16.29, 23.93], [0.01, 12.96, 24.0], [3.82, 11.5, 24.2], [-0.03, 19.32, 23.9], [3.81, 15.98, 24.0], [1.5, 10.79, 25.5], [6.11, 10.79, 25.54], [-3.57, 9.7, 25.9], [0.06, 9.24, 25.73], [-1.69, 8.16, 26.01], [1.36, 18.58, 26.16], [6.07, 12.1, 50.9], [1.48, 8.88, 50.77], [-1.1, 3.56, 50.06], [-0.79, 9.19, 49.94], [4.9, 8.85, 49.87], [-1.43, 7.04, 48.96], [5.55, 10.99, 48.84], [2.74, 8.98, 48.74], [0.2, 21.43, 48.02], [2.26, 6.73, 47.87], [2.81, 12.14, 45.98], [-2.74, 8.21, 45.72], [2.31, 9.9, 45.12], [-0.48, 7.87, 44.92], [6.52, 11.83, 44.9], [0.16, 10.04, 43.92], [5.88, 9.67, 43.9], [-1.5, 4.5, 43.7], [3.62, 10.01, 43.1], [-1.02, 6.74, 42.83], [6.04, 12.04, 41.07], [1.41, 8.78, 40.8], [-1.1, 3.49, 40.18], [-0.84, 9.11, 39.99], [4.87, 8.75, 39.97], [-1.49, 6.95, 38.98], [5.51, 10.92, 38.98], [2.71, 8.89, 38.78], [0.14, 21.36, 38.16], [2.23, 6.65, 37.9], [2.81, 12.14, 36.12], [-2.74, 8.21, 35.86], [2.31, 9.9, 35.25], [-0.48, 7.87, 35.05], [6.52, 11.83, 35.04], [0.16, 10.04, 34.05], [5.88, 9.67, 34.03], [-1.5, 4.5, 33.83], [3.62, 10.01, 33.24], [-1.02, 6.74, 32.97], [5.84, 11.98, 31.1], [1.5, 8.72, 31.04], [-1.16, 3.43, 30.26], [-0.84, 8.94, 30.46], [4.87, 8.63, 29.94], [-1.46, 6.9, 29.29], [5.42, 10.83, 29.02], [2.59, 8.69, 28.91], [-7.53, 10.83, 28.26], [1.95, 6.51, 28.14], [3.53, 15.7, 50.9], [-1.06, 12.47, 50.77], [-3.64, 7.16, 50.06], [-3.33, 12.79, 49.94], [2.36, 12.44, 49.87], [-3.97, 10.63, 48.96], [3.01, 14.58, 48.84], [0.2, 12.57, 48.74], [5.28, 14.25, 48.02], [-0.28, 10.32, 47.87], [0.27, 15.73, 45.98], [-5.28, 11.8, 45.72], [-0.23, 13.5, 45.12], [-3.03, 11.47, 44.92], [3.98, 15.43, 44.9], [-2.38, 13.63, 43.92], [3.34, 13.27, 43.9], [-4.04, 8.1, 43.7], [1.07, 13.6, 43.1], [-3.56, 10.34, 42.83], [3.5, 15.64, 41.07], [-1.13, 12.37, 40.8], [-3.65, 7.09, 40.18], [-3.39, 12.71, 39.99], [2.32, 12.35, 39.97], [-4.03, 10.55, 38.98], [2.97, 14.51, 38.98], [0.17, 12.48, 38.78], [5.22, 14.17, 38.16], [-0.31, 10.25, 37.9], [0.27, 15.73, 36.12], [-5.28, 11.8, 35.86], [-0.23, 13.5, 35.25], [-3.03, 11.47, 35.05], [3.98, 15.43, 35.04], [-2.38, 13.63, 34.05], [3.34, 13.27, 34.03], [-4.04, 8.1, 33.83], [1.07, 13.6, 33.24], [-3.56, 10.34, 32.97], [3.36, 15.54, 31.05], [-1.18, 12.57, 30.93], [-3.68, 7.01, 30.33], [-3.45, 12.79, 30.09], [2.27, 12.33, 29.94], [-4.06, 10.52, 29.22], [2.95, 14.46, 28.94], [0.05, 12.46, 28.88], [-2.37, 3.39, 28.19], [-0.65, 10.19, 28.39], [0.99, 19.29, 50.9], [-3.6, 16.07, 50.77], [-6.18, 10.75, 50.06], [1.75, 5.6, 49.94], [-0.18, 16.03, 49.87], [1.11, 3.45, 48.96], [0.46, 18.18, 48.84], [-2.34, 16.17, 48.74], [2.74, 17.84, 48.02], [-2.82, 13.92, 47.87], [5.35, 8.54, 45.98], [-0.2, 4.61, 45.72], [-2.77, 17.09, 45.12], [2.06, 4.28, 44.92], [1.43, 19.02, 44.9], [2.7, 6.44, 43.92], [0.79, 16.86, 43.9], [-6.59, 11.69, 43.7], [-1.47, 17.2, 43.1], [1.52, 3.15, 42.83], [0.96, 19.23, 41.07], [-3.67, 15.97, 40.8], [-6.19, 10.68, 40.18], [1.7, 5.52, 39.99], [-0.22, 15.94, 39.97], [1.05, 3.36, 38.98], [0.43, 18.11, 38.98], [-2.37, 16.08, 38.78], [2.68, 17.76, 38.16], [-2.85, 13.84, 37.9], [5.35, 8.54, 36.12], [-0.2, 4.61, 35.86], [-2.77, 17.09, 35.25], [2.06, 4.28, 35.05], [1.43, 19.02, 35.04], [2.7, 6.44, 34.05], [0.79, 16.86, 34.03], [-6.59, 11.69, 33.83], [-1.47, 17.2, 33.24], [1.52, 3.15, 32.97], [0.85, 19.13, 30.93], [-3.54, 15.9, 30.8], [-6.26, 10.61, 30.32], [1.73, 5.39, 30.28], [-0.21, 15.98, 29.64], [1.01, 3.31, 29.15], [0.55, 18.15, 28.67], [-2.47, 16.04, 28.65], [-4.73, 7.06, 28.15], [-2.98, 13.74, 27.93]], "largest_force_eV_per_A": 0.06}, "notes_on_the_results": {"warnings": ["La₂Zr₂O₇'s bare levels, and so the dipole, are those of its partly filled plane, and may be far from a real surface's. So may the line-up, where the crystals hardly bond."]}, "run_times": ["structure search with the learned potential PET-MAD and D3 (370 atoms): 1,776 s on 16 vCPUs (AMD EPYC).", "r²SCAN+rVV10 potentials and edges of a bulk crystal in our DFT code, 2 runs (20 to 22 atoms): 7 to 9 s each on 16 vCPUs (AMD EPYC).", "HSE06 band edges of a bulk crystal in our DFT code (22 atoms): 13 s on 60 vCPUs (AMD EPYC).", "HSE06 band edges of a bulk crystal in our DFT code (20 atoms): 35 s on 16 vCPUs (AMD EPYC).", "r²SCAN+rVV10 relaxation of a slab in our DFT code (370 atoms): 3,149 s on 60 vCPUs (AMD EPYC).", "r²SCAN+rVV10 single point of a slab in our DFT code (370 atoms): 1,366 s on 60 vCPUs (Intel Xeon).", "r²SCAN+rVV10 relaxation of a slab in our DFT code, 2 runs (150 to 220 atoms): 397 to 419 s each on 16 vCPUs (AMD EPYC).", "r²SCAN+rVV10 single point of a slab in our DFT code, 2 runs (150 to 220 atoms): 197 to 242 s each on 16 vCPUs (AMD EPYC)."]}